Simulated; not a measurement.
{"formula": "Ti3Ru4Zn", "space_group": "R-3m", "property": "plasma frequency and Fermi velocity", "method": {"name": "r²SCAN", "program": "The DFT code and BoltzTraP2 26.3.1", "known_error": "In our tests on 28 metals, its plasma frequencies missed the measured ones by 13% in the median and were mostly too high, most of all in the magnets Fe and FeSn, at 1.7 and 2.6 times the measured."}, "notes": ["BoltzTraP2 interpolated the bands from 213 irreducible k-points. The sums over the Fermi surface are at 300 K, without spin–orbit coupling. The plasma frequency is Drude's, unscreened. All electrons are taken to have one mean free path λ, which isn't calculated. Correlations that make electrons heavier are left out."], "structure": {"cell": {"a": 4.319, "c": 20.926}, "sites": [["Ti", "3a", 0, 0, 0], ["Ti", "6c", 0, 0, 0.2447], ["Ru", "6c", 0, 0, 0.1216], ["Ru", "6c", 0, 0, 0.3742], ["Zn", "3b", 0, 0, 0.5]], "relaxed_in": "r²SCAN", "starting_structure": "a guess, made by putting other elements into another crystal's structure, and relaxing or resizing it with learned potentials"}, "values": {"plasma_frequency_eV": 4.3, "rms_fermi_velocity_1e5_m_per_s": 4.15, "resistivity_times_mean_free_path_1e-16_ohm_m2": 12.7, "lowest_plasma_frequency_eV": 4.16, "highest_plasma_frequency_eV": 4.37, "resistivity_times_mean_free_path_along_best_axis_1e-16_ohm_m2": 12.6, "resistivity_times_mean_free_path_along_worst_axis_1e-16_ohm_m2": 13.1}, "ground_state": {"method": "r²SCAN", "program": "dft", "energy_above_hull_meV_per_atom": 4, "magnetic_order": "none"}, "notes_on_the_results": {"notes": ["The plasma frequency is 4.37 eV in the ab plane and 4.16 along c, with a root mean square of 4.30. On their own k-mesh, these sums have 0.58 states per eV and atom at the Fermi level.", "The resistivity times λ is 12.6 × 10⁻¹⁶ Ω m² in the ab plane and 13.1 along c, with a harmonic mean of 12.7."]}, "run_times": {"this_property": ["r²SCAN single point with band energies (8 atoms, 500 k-points, bands at 98 k-points): 12 s on 4 vCPUs (AMD EPYC).", "r²SCAN single point with band energies, 2 runs (8 atoms, 500 k-points): 8 s (bands at 213 k-points) and 11 s (bands at 320 k-points) on 16 vCPUs (AMD EPYC).", "BoltzTraP2, band interpolation and Boltzmann transport, 2 runs (8 atoms, 3 bands): 6 s (98 irreducible k-points) and 6 s (213 irreducible k-points) on 4 vCPUs (AMD EPYC).", "Together these used 6.7 vCPU-minutes."]}}